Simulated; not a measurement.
{"formula": "Ca3Sb2", "space_group": "P-3m1", "property": "infrared spectrum", "method": {"name": "r²SCAN+rVV10, from the harmonic vibrations at Γ and the Born charges, with the response to a field in r²SCAN", "program": "dft", "known_error": "In our tests of r²SCAN on 200 measured infrared and Raman lines of 41 crystals, half of the frequencies were within 1.6% and nine in ten within 7%, soft ones worst, but no intensity was compared with a measurement."}, "notes": ["By symmetry, the optical modes are 2A1g + 2Eg, seen in Raman spectra alone; and 2A2u + 2Eu, seen in infrared spectra alone.", "Only a few kinds of bond are examined in naming a mode's motion, so it may also stretch others.", "The lines are at their harmonic, transverse frequencies. Stability away from Γ wasn't calculated. Intensities are areas, averaged over directions and for a mole of the formula as it's written. A relative one has the largest as 100, and is null where symmetry forbids the line. Brackets give the direction of the field that is absorbed. Only the main shares of the kinetic energy are given.", "The values leave out spin–orbit coupling.", "The remaining notes are on the crystal's structure and ground state.", "Without spin–orbit coupling, a narrow gap in r²SCAN+rVV10 of a compound of Sb, Te, Hg or Tl can be too wide as well as too narrow."], "caution": "Some of these results are doubtful; see the notes after them.", "structure": {"cell": {"a": 5.123, "c": 7.342}, "sites": [["Ca", "1a", 0, 0, 0], ["Ca", "2d", "1/3", "2/3", 0.337], ["Sb", "2d", "1/3", "2/3", 0.7779]], "relaxed_in": "r²SCAN+rVV10", "starting_structure": "a guess, made by putting other elements into another crystal's structure, and relaxing or resizing it with learned potentials"}, "values": {"infrared_active_lines": 4, "strongest_line_cm-1": 192, "its_intensity_km_per_mol": 505, "total_intensity_km_per_mol": 1384, "highest_polar_longitudinal_frequency_cm-1": 224, "lines": [{"frequency_cm-1": 79, "symmetry": "Eg", "relative_intensity": null, "raman_active": true, "kinetic_energy": "Sb 83%, Ca 17%"}, {"frequency_cm-1": 104, "symmetry": "A1g", "relative_intensity": null, "raman_active": true, "kinetic_energy": "Sb 99%"}, {"frequency_cm-1": 123, "symmetry": "A2u (∥ c)", "relative_intensity": 87, "raman_active": false, "kinetic_energy": "Ca 67%, Sb 33%", "motion": "stretches Ca–Sb"}, {"frequency_cm-1": 136, "symmetry": "Eu (⊥ c)", "relative_intensity": 85, "raman_active": false, "kinetic_energy": "Ca 90%", "motion": "stretches Ca–Sb"}, {"frequency_cm-1": 156, "symmetry": "A1g", "relative_intensity": null, "raman_active": true, "kinetic_energy": "Ca 99%"}, {"frequency_cm-1": 179, "symmetry": "A2u (∥ c)", "relative_intensity": 1, "raman_active": false, "kinetic_energy": "Ca 100%"}, {"frequency_cm-1": 192, "symmetry": "Eu (⊥ c)", "relative_intensity": 100, "raman_active": false, "kinetic_energy": "Ca 77%, Sb 23%", "motion": "stretches Ca–Sb"}, {"frequency_cm-1": 202, "symmetry": "Eg", "relative_intensity": null, "raman_active": true, "kinetic_energy": "Ca 83%, Sb 17%", "motion": "stretches Ca–Sb"}]}, "ground_state": {"method": "r²SCAN+rVV10", "program": "dft", "energy_above_hull_meV_per_atom": 31, "magnetic_order": "none"}, "notes_on_the_results": {"notes": ["The second strongest line, at 123 cm⁻¹, is 87% as strong as the strongest, so a small error could make them change places.", "The Born charges, as means over directions and each element's atoms, are 2.03 for Ca and −3.05 for Sb. A line's dipole needn't follow from the mean Born charges, since their principal values run from 1.39 to 2.58 for Ca.", "The remaining notes are on the crystal's structure and ground state.", "Another structure of this formula, one built by analogy with a form of Ca₂CdSb₂, in space group Pnma, lies 28 meV per atom below the crystal."]}, "run_times": {"this_property": ["r²SCAN+rVV10 finite-difference Γ-point phonons with their ground state (5 atoms, 108 k-points): 26 s on 16 vCPUs (Intel Xeon).", "r²SCAN DFPT permittivity and Born charges with their ground state (5 atoms, 108 k-points, 240-point k-mesh for the density and further k-points of its own for the field's response): 46 s on 4 vCPUs (Intel Xeon).", "Together these used 10 vCPU-minutes."]}}